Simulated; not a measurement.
{"material": "I4/mcm W₂B(001) on P6₃/mmc MoSe₂(0001)", "family": "metals on semiconductors and insulators", "design": {"substrate": "MoSe2", "film": "W2B", "fit": 1}, "method": "One abrupt interface between two stoichiometric slabs in vacuum, at 0 K, with the film strained to the substrate. Indices are on the axes of each space group's standard setting. Each crystal was relaxed beforehand in r²SCAN+rVV10 in VASP. The learned potential PET-MAD ranked its faces and endings, and with D3 chose the arrangement, and but for magnetic metals and some other magnets set the film's thinning and inner displacements and each slab's far face, which DFT holds as they are. r²SCAN+rVV10 in our DFT code (PAW, 480 eV, dipole correction) relaxed up to 6 Å on each side of the interface, and the same atoms of each slab alone, for up to three pairs of endings. The values are those of the pair with the highest work of separation less the cost of its two cuts, which is the potential's less what the bare slabs gain in DFT. Band edges are those of the unstrained bulk crystals in HSE06, plus any spin–orbit shift from r²SCAN in VASP, lined up by the atoms' potentials in each slab's middle, and followed to the interface along any field there.", "check_against_measurements": {"summary": "The barriers were compared with published measurements on 249 pairs, whatever face was measured and with a pair's two barriers related by its measured gap, and were 0.45 eV off for electrons and 0.53 for holes (root mean square), with the largest misses on wide gaps. Their differences between two substrates under one metal beat predicting none, though for electrons only narrowly without the gaps of over 5 eV, but those between two metals on one substrate didn't: they were 0.44 eV off against 0.38, though 70% of those measured at 0.2 eV or more had the right sign. The works were compared with those of 62 pairs, mostly from liquid drops on ceramics or glass and then raised by 28% (the median by which the solid metals' calculated surface energies exceed their liquids' measured surface tensions), and were 0.76 J/m² too high on average, most of all on nitrides, SiC and diamond, and their differences were worse than predicting none (1.04 against 0.54 J/m²). The dipole is unchecked. Where two metals' barriers were calculated to differ by 0.65 eV or more, the measured difference was typically a third of that, so a ranking of metals is the calculation's, and may not hold in real contacts. The 25 electron barriers that were calculated at 0.6 eV or less, with 1.5 eV or more for holes, were 0.5 eV too low on average. About a fifth of the library was added after this comparison: most of its magnets, ordered alloys and semimetals, every crystal of over 24 atoms, and those with Pr, Nd or a noble gas. Eleven electron barriers with those metals, seven of them Cr's, were then 0.77 eV off, or 0.43 without Cr on BN, which was 2.2 eV too low. Three more were stopped unfinished.", "properties": {"electron barrier": {"bar": "missed, with an error in a change of substrate of 0.63 eV, against a bar of 0.40 and 1.31 for predicting no change", "least_change_taken_as_resolved": "0.65 eV"}, "hole barrier": {"bar": "missed, with an error in a change of substrate of 0.80 eV, against a bar of 0.40 and 1.71 for predicting no change", "least_change_taken_as_resolved": "0.8 eV"}}, "failed": {"a barrier's change between two metals on one substrate": "an error of 0.44 eV, against a bar of 0.40 and 0.38 for predicting no change", "work of separation": "an error in a change of 1.04 J/m², against a bar of 0.45 and 0.54 for predicting no change"}}, "known_limit": "Against measurements of liquid metals on crystals with a gap, this method's works of separation did worse than predicting no change. They are those of ideal, clean faces, and can be many times the measured ones, above all on diamond, SiC and nitrides.", "warnings": ["Nothing tests how far the two crystals would react in time, or whether this interface could be grown. Other faces, endings or oxygen contents can give very different values."], "substrate": {"formula": "MoSe2", "space_group": "P6_3/mmc", "lattice_lengths_A": [3.31, 3.31, 13.126], "face": "(0001)", "cells_in_the_ending": 1, "outer_planes_before_relaxing": "Se, Mo at 1.7 Å", "on_the_relaxed_bare_face": "each element's outermost atom lies at a depth of 0.0 Å for Se and 1.7 Å for Mo", "hse06_gap_eV": 1.4, "r2scan_rvv10_gap_without_spin_orbit_coupling_eV": 1.0, "spin_orbit_coupling_included": true, "bare_ionisation_energy_eV": 5.4, "bare_electron_affinity_eV": 4.0}, "film": {"formula": "W2B", "space_group": "I4/mcm", "lattice_lengths_A": [5.542, 5.542, 4.753], "face": "(001)", "cells_in_the_ending": 1, "outer_planes_before_relaxing": "W₄, B₂ at 1.2 Å, W₄ at 2.4 Å", "on_the_relaxed_bare_face": "each element's outermost atom lies at a depth of 0.0 Å for W and 0.8 Å for B", "note": "The lattice lengths are the unstrained crystal's, and the bare levels the strained film's.", "bare_work_function_eV": 5.1}, "fit": "3 cells of W₂B(001) on 10 of MoSe₂(0001), with [010] along [1-100], in 94.9 Å² and 210 atoms; the film is strained by +3.5% and −0.5% in the plane and −1.0% along its normal", "values": {"electron_barrier_eV": 0.57, "hole_barrier_eV": 0.83, "work_of_separation_J_per_m2": 1.63, "shortest_distance_across_A": 2.53, "interface_dipole_eV": 0.53}, "standard_errors": {}, "definitions": {"electron_barrier_eV": "The substrate's conduction edge less the Fermi level.", "hole_barrier_eV": "The Fermi level less the substrate's valence edge.", "work_of_separation_J_per_m2": "The energy to part the interface into two relaxed slabs, with the film still strained.", "shortest_distance_across_A": "The shortest distance between an atom of the substrate and one of the film.", "interface_dipole_eV": "How far joining raises the film's levels against the substrate's, from where a common vacuum level puts them."}, "search": ["the learned potential PET-MAD, with D3's dispersion, relaxed 30 placings of 3 pairs of endings, and has a work of separation of 1.88 J/m² for this one", "MoSe₂ ends, before relaxing and in one cell of its face, in Se, Mo at 1.7 Å", "W₂B ends, before relaxing and in one cell of its face, in W₄, B₂ at 1.2 Å, W₄ at 2.4 Å"], "other_endings": ["in the same DFT with W₂B ending in B, W₄ at 1.2 Å, B₂ at 2.4 Å (the cut goes through a plane of B₂, and leaves it partly filled, with B), which ranks 0.71 J/m² behind: electron barrier 0.49 eV, hole barrier 0.91 eV, dipole +0.55 eV and work of separation 0.99 J/m², with a bare work function of 5.04 eV for W₂B and B–Se nearest across (its joined cell's furthest atom, of B, moved 0.63 Å)", "in the same DFT with W₂B ending in B₂, W₄ at 1.2 Å, B₂ at 2.4 Å, which ranks 1.18 J/m² behind: electron barrier 0.74 eV, hole barrier 0.66 eV, dipole +0.39 eV and work of separation 0.45 J/m², with a bare work function of 5.13 eV for W₂B and B–Se nearest across (its joined cell's furthest atom, of B, moved 0.55 Å)"], "bonding": "shortest distance across 2.53 Å (W–Se, the film's atom first); contacts within 1.17 times their covalent radii and 0.7 Å of both atoms' shortest: W–Se 14.8 per nm² at 2.53–3.20 Å", "structure": {"cell_A": [[0.0, 5.733, 0.0], [-16.55, 0.0, 0.0], [0.0, 0.0, 50.4]], "symbols": "Se Mo Se Se Mo Se Se Mo Se Se Mo Se Se Mo Se Se Mo Se Se Mo Se Se Mo Se Se Mo Se Se Mo Se Se Mo Se Se Mo Se Se Mo Se Se Mo Se Se Mo Se Se Mo Se Se Mo Se Se Mo Se Se Mo Se Se Mo Se Se Mo Se Se Mo Se Se Mo Se Se Mo Se Se Mo Se Se Mo Se Se Mo Se Se Mo Se Se Mo Se Se Mo Se Se Mo Se Se Mo Se Se Mo Se Se Mo Se Se Mo Se Se Mo Se Se Mo Se Se Mo Se Se Mo Se Se Mo Se B B W W W W B B W W W W B B W W W W B B W W W W B B W W W W B B W W W W B B W W W W B B W W W W B B W W W W B B W W W W B B W W W W B B W W W W B B W W W W B B W W W W B B W W W W", "substrate_atoms": 120, "positions_from_the_learned_potential_A": [[-11.58, 0.96, 7.47], [-13.24, 1.91, 9.13], [-11.58, 0.95, 10.78], [-13.24, 1.91, 14.06], [-11.58, 0.96, 15.72], [-13.24, 1.91, 17.38], [-11.58, 0.96, 20.62], [-13.24, 1.91, 22.28], [-11.58, 0.96, 23.94], [-13.28, 1.91, 27.1], [-11.6, 0.94, 28.73], [-13.2, 1.94, 30.43], [-13.24, 3.82, 7.47], [-14.89, 4.78, 9.13], [-13.24, 3.82, 10.78], [-14.89, 4.78, 14.06], [-13.24, 3.82, 15.72], [-14.89, 4.78, 17.38], [-13.24, 3.82, 20.62], [-14.89, 4.78, 22.28], [-13.24, 3.82, 23.94], [-14.96, 4.78, 27.18], [-13.23, 3.83, 28.75], [-14.77, 4.84, 30.54], [-8.27, 0.96, 7.47], [-9.93, 1.91, 9.13], [-8.27, 0.95, 10.78], [-9.93, 1.91, 14.06], [-8.27, 0.96, 15.72], [-9.93, 1.91, 17.38], [-8.27, 0.96, 20.62], [-9.93, 1.91, 22.28], [-8.27, 0.96, 23.94], [-9.93, 1.89, 27.08], [-8.29, 0.96, 28.75], [-9.97, 1.89, 30.4], [-9.93, 3.82, 7.47], [-11.58, 4.78, 9.13], [-9.93, 3.82, 10.78], [-11.58, 4.78, 14.06], [-9.93, 3.82, 15.72], [-11.58, 4.78, 17.38], [-9.93, 3.82, 20.62], [-11.58, 4.78, 22.28], [-9.93, 3.82, 23.94], [-11.59, 4.76, 27.08], [-9.92, 3.81, 28.73], [-11.55, 4.76, 30.4], [-4.96, 0.96, 7.47], [-6.62, 1.91, 9.13], [-4.96, 0.95, 10.78], [-6.62, 1.91, 14.06], [-4.96, 0.96, 15.72], [-6.62, 1.91, 17.38], [-4.96, 0.96, 20.62], [-6.62, 1.91, 22.28], [-4.96, 0.96, 23.94], [-6.57, 1.9, 27.17], [-4.99, 1.0, 28.93], [-6.75, 1.97, 30.54], [-6.62, 3.82, 7.47], [-8.27, 4.78, 9.13], [-6.62, 3.82, 10.78], [-8.27, 4.78, 14.06], [-6.62, 3.82, 15.72], [-8.27, 4.78, 17.38], [-6.62, 3.82, 20.62], [-8.27, 4.78, 22.28], [-6.62, 3.82, 23.94], [-8.25, 4.77, 27.1], [-6.65, 3.82, 28.81], [-8.32, 4.8, 30.43], [-1.65, 0.96, 7.47], [-3.31, 1.91, 9.13], [-1.65, 0.95, 10.78], [-3.31, 1.91, 14.06], [-1.66, 0.96, 15.72], [-3.31, 1.91, 17.38], [-1.66, 0.96, 20.62], [-3.31, 1.91, 22.28], [-1.66, 0.96, 23.94], [-3.32, 1.95, 27.31], [-1.66, 1.0, 28.95], [-3.29, 1.99, 30.71], [-3.31, 3.82, 7.47], [-4.96, 4.78, 9.13], [-3.31, 3.82, 10.78], [-4.96, 4.78, 14.06], [-3.31, 3.82, 15.72], [-4.96, 4.78, 17.38], [-3.31, 3.82, 20.62], [-4.96, 4.78, 22.28], [-3.31, 3.82, 23.94], [-4.93, 4.83, 27.26], [-3.32, 3.86, 28.95], [-5.05, 4.78, 30.55], [-14.89, 0.96, 7.47], [-16.55, 1.91, 9.13], [-14.89, 0.95, 10.78], [0.0, 1.91, 14.06], [-14.89, 0.96, 15.72], [0.0, 1.91, 17.38], [-14.89, 0.96, 20.62], [0.0, 1.91, 22.28], [-14.89, 0.96, 23.94], [-0.04, 1.97, 27.26], [-14.87, 0.96, 28.81], [-16.47, 1.91, 30.56], [-16.55, 3.82, 7.47], [-1.65, 4.78, 9.13], [-16.55, 3.82, 10.78], [-1.66, 4.78, 14.06], [0.0, 3.82, 15.72], [-1.66, 4.78, 17.38], [0.0, 3.82, 20.62], [-1.66, 4.78, 22.28], [0.0, 3.82, 23.94], [-1.66, 4.81, 27.31], [-16.53, 3.86, 28.93], [-1.69, 4.86, 30.7], [-6.63, 0.52, 42.93], [-9.39, 3.38, 42.93], [-8.44, 5.25, 42.24], [-4.81, 1.51, 42.24], [-7.57, 2.39, 42.24], [-5.68, 4.38, 42.24], [-9.38, 3.38, 41.03], [-6.63, 0.52, 41.03], [-5.69, 2.4, 39.91], [-7.56, 4.37, 39.92], [-4.81, 5.26, 39.91], [-8.45, 1.5, 39.92], [-6.63, 0.52, 38.7], [-9.39, 3.38, 38.7], [-8.47, 5.28, 37.57], [-4.79, 1.49, 37.56], [-7.55, 2.41, 37.56], [-5.71, 4.35, 37.57], [-9.39, 3.38, 36.45], [-6.63, 0.52, 36.43], [-5.68, 2.39, 35.18], [-7.57, 4.35, 35.22], [-4.81, 5.27, 35.23], [-8.47, 1.5, 35.2], [-6.64, 0.51, 34.01], [-9.4, 3.4, 33.9], [-8.41, 5.23, 32.9], [-4.86, 1.49, 32.87], [-7.54, 2.4, 32.94], [-5.65, 4.43, 32.96], [-1.11, 0.52, 42.93], [-3.87, 3.38, 42.93], [-2.92, 5.25, 42.24], [-15.85, 1.51, 42.24], [-2.06, 2.39, 42.24], [-0.16, 4.38, 42.24], [-3.87, 3.38, 41.03], [-1.11, 0.52, 41.03], [-0.18, 2.4, 39.91], [-2.05, 4.37, 39.92], [-15.84, 5.26, 39.91], [-2.93, 1.5, 39.92], [-1.11, 0.52, 38.7], [-3.87, 3.38, 38.7], [-2.95, 5.28, 37.57], [-15.81, 1.48, 37.57], [-2.03, 2.42, 37.57], [-0.19, 4.35, 37.57], [-3.87, 3.38, 36.45], [-1.11, 0.52, 36.46], [-0.17, 2.41, 35.23], [-2.05, 4.38, 35.2], [-15.85, 5.26, 35.18], [-2.93, 1.5, 35.2], [-1.1, 0.5, 33.94], [-3.88, 3.37, 33.95], [-2.92, 5.26, 32.96], [-15.87, 1.56, 32.96], [-2.06, 2.39, 32.96], [-0.11, 4.34, 32.87], [-12.14, 0.52, 42.93], [-14.9, 3.38, 42.93], [-13.95, 5.25, 42.24], [-10.33, 1.51, 42.24], [-13.09, 2.39, 42.24], [-11.2, 4.38, 42.24], [-14.9, 3.38, 41.03], [-12.14, 0.52, 41.03], [-11.21, 2.4, 39.91], [-13.08, 4.37, 39.92], [-10.32, 5.26, 39.91], [-13.97, 1.5, 39.92], [-12.14, 0.52, 38.7], [-14.9, 3.38, 38.7], [-13.98, 5.28, 37.56], [-10.3, 1.49, 37.56], [-13.06, 2.42, 37.57], [-11.22, 4.35, 37.56], [-14.89, 3.38, 36.43], [-12.14, 0.51, 36.46], [-11.2, 2.4, 35.19], [-13.06, 4.37, 35.2], [-10.33, 5.27, 35.19], [-13.95, 1.48, 35.22], [-12.13, 0.53, 33.89], [-14.88, 3.37, 34.01], [-13.99, 5.27, 32.93], [-10.25, 1.51, 32.89], [-13.11, 2.36, 32.9], [-11.27, 4.37, 32.89]], "relaxed_positions_A": [[-11.58, 0.96, 7.47], [-13.24, 1.91, 9.13], [-11.58, 0.95, 10.78], [-13.24, 1.91, 14.06], [-11.58, 0.96, 15.72], [-13.24, 1.91, 17.38], [-11.58, 0.96, 20.62], [-13.24, 1.91, 22.28], [-11.58, 0.96, 23.94], [-13.26, 1.91, 27.1], [-11.59, 0.94, 28.73], [-13.2, 1.93, 30.42], [-13.24, 3.82, 7.47], [-14.89, 4.78, 9.13], [-13.24, 3.82, 10.78], [-14.89, 4.78, 14.06], [-13.24, 3.82, 15.72], [-14.89, 4.78, 17.38], [-13.24, 3.82, 20.62], [-14.89, 4.78, 22.28], [-13.24, 3.82, 23.94], [-14.94, 4.77, 27.16], [-13.21, 3.83, 28.74], [-14.75, 4.81, 30.52], [-8.27, 0.96, 7.47], [-9.93, 1.91, 9.13], [-8.27, 0.95, 10.78], [-9.93, 1.91, 14.06], [-8.27, 0.96, 15.72], [-9.93, 1.91, 17.38], [-8.27, 0.96, 20.62], [-9.93, 1.91, 22.28], [-8.27, 0.96, 23.94], [-9.93, 1.9, 27.07], [-8.3, 0.96, 28.74], [-9.97, 1.9, 30.41], [-9.93, 3.82, 7.47], [-11.58, 4.78, 9.13], [-9.93, 3.82, 10.78], [-11.58, 4.78, 14.06], [-9.93, 3.82, 15.72], [-11.58, 4.78, 17.38], [-9.93, 3.82, 20.62], [-11.58, 4.78, 22.28], [-9.93, 3.82, 23.94], [-11.58, 4.76, 27.07], [-9.93, 3.81, 28.72], [-11.55, 4.76, 30.41], [-4.96, 0.96, 7.47], [-6.62, 1.91, 9.13], [-4.96, 0.95, 10.78], [-6.62, 1.91, 14.06], [-4.96, 0.96, 15.72], [-6.62, 1.91, 17.38], [-4.96, 0.96, 20.62], [-6.62, 1.91, 22.28], [-4.96, 0.96, 23.94], [-6.58, 1.91, 27.17], [-4.99, 1.0, 28.92], [-6.77, 1.95, 30.52], [-6.62, 3.82, 7.47], [-8.27, 4.78, 9.13], [-6.62, 3.82, 10.78], [-8.27, 4.78, 14.06], [-6.62, 3.82, 15.72], [-8.27, 4.78, 17.38], [-6.62, 3.82, 20.62], [-8.27, 4.78, 22.28], [-6.62, 3.82, 23.94], [-8.26, 4.77, 27.1], [-6.65, 3.82, 28.8], [-8.32, 4.79, 30.43], [-1.65, 0.96, 7.47], [-3.31, 1.91, 9.13], [-1.65, 0.95, 10.78], [-3.31, 1.91, 14.06], [-1.66, 0.96, 15.72], [-3.31, 1.91, 17.38], [-1.66, 0.96, 20.62], [-3.31, 1.91, 22.28], [-1.66, 0.96, 23.94], [-3.32, 1.95, 27.28], [-1.65, 0.99, 28.91], [-3.29, 2.0, 30.65], [-3.31, 3.82, 7.47], [-4.96, 4.78, 9.13], [-3.31, 3.82, 10.78], [-4.96, 4.78, 14.06], [-3.31, 3.82, 15.72], [-4.96, 4.78, 17.38], [-3.31, 3.82, 20.62], [-4.96, 4.78, 22.28], [-3.31, 3.82, 23.94], [-4.94, 4.83, 27.24], [-3.31, 3.86, 28.91], [-5.05, 4.77, 30.55], [-14.89, 0.96, 7.47], [-16.55, 1.91, 9.13], [-14.89, 0.95, 10.78], [0.0, 1.91, 14.06], [-14.89, 0.96, 15.72], [0.0, 1.91, 17.38], [-14.89, 0.96, 20.62], [0.0, 1.91, 22.28], [-14.89, 0.96, 23.94], [-0.03, 1.96, 27.24], [-14.86, 0.95, 28.79], [-16.47, 1.9, 30.55], [-16.55, 3.82, 7.47], [-1.65, 4.78, 9.13], [-16.55, 3.82, 10.78], [-1.66, 4.78, 14.06], [0.0, 3.82, 15.72], [-1.66, 4.78, 17.38], [0.0, 3.82, 20.62], [-1.66, 4.78, 22.28], [0.0, 3.82, 23.94], [-1.65, 4.81, 27.28], [-16.53, 3.87, 28.92], [-1.68, 4.87, 30.65], [-6.62, 0.51, 42.98], [-9.38, 3.38, 42.98], [-8.44, 5.25, 42.3], [-4.81, 1.51, 42.3], [-7.57, 2.38, 42.3], [-5.68, 4.37, 42.29], [-9.38, 3.38, 41.08], [-6.63, 0.51, 41.08], [-5.69, 2.39, 39.97], [-7.56, 4.37, 39.97], [-4.8, 5.26, 39.97], [-8.45, 1.5, 39.97], [-6.63, 0.51, 38.75], [-9.38, 3.38, 38.75], [-8.47, 5.26, 37.62], [-4.79, 1.5, 37.63], [-7.56, 2.4, 37.61], [-5.71, 4.35, 37.63], [-9.39, 3.37, 36.45], [-6.63, 0.51, 36.48], [-5.69, 2.39, 35.25], [-7.56, 4.37, 35.26], [-4.8, 5.27, 35.28], [-8.44, 1.49, 35.24], [-6.63, 0.49, 33.99], [-9.39, 3.38, 34.0], [-8.42, 5.23, 32.96], [-4.81, 1.52, 33.01], [-7.55, 2.41, 32.98], [-5.61, 4.38, 32.98], [-1.11, 0.51, 42.98], [-3.87, 3.38, 42.98], [-2.92, 5.25, 42.3], [-15.84, 1.51, 42.3], [-2.05, 2.38, 42.3], [-0.16, 4.37, 42.29], [-3.87, 3.38, 41.08], [-1.11, 0.51, 41.08], [-0.17, 2.39, 39.97], [-2.05, 4.37, 39.97], [-15.84, 5.26, 39.97], [-2.93, 1.5, 39.97], [-1.11, 0.51, 38.75], [-3.87, 3.38, 38.75], [-2.95, 5.27, 37.63], [-15.82, 1.49, 37.63], [-2.03, 2.4, 37.63], [-0.18, 4.36, 37.63], [-3.87, 3.38, 36.48], [-1.11, 0.51, 36.49], [-0.18, 2.4, 35.28], [-2.04, 4.37, 35.27], [-15.84, 5.26, 35.25], [-2.93, 1.5, 35.27], [-1.12, 0.53, 34.04], [-3.86, 3.39, 34.05], [-2.87, 5.22, 33.0], [-15.91, 1.52, 32.98], [-2.11, 2.35, 33.0], [-0.16, 4.39, 33.01], [-12.14, 0.51, 42.98], [-14.9, 3.38, 42.98], [-13.95, 5.25, 42.3], [-10.33, 1.51, 42.3], [-13.09, 2.38, 42.3], [-11.2, 4.37, 42.29], [-14.9, 3.38, 41.08], [-12.14, 0.51, 41.08], [-11.21, 2.39, 39.97], [-13.08, 4.37, 39.97], [-10.32, 5.26, 39.97], [-13.96, 1.5, 39.97], [-12.14, 0.51, 38.75], [-14.9, 3.38, 38.75], [-13.97, 5.26, 37.61], [-10.31, 1.49, 37.61], [-13.06, 2.4, 37.62], [-11.22, 4.36, 37.61], [-14.9, 3.38, 36.47], [-12.14, 0.51, 36.47], [-11.21, 2.38, 35.24], [-13.08, 4.36, 35.24], [-10.33, 5.26, 35.24], [-13.96, 1.5, 35.26], [-12.13, 0.51, 33.97], [-14.9, 3.36, 34.01], [-13.99, 5.27, 32.98], [-10.28, 1.48, 32.96], [-13.12, 2.37, 32.96], [-11.23, 4.33, 32.96]], "largest_force_eV_per_A": 0.056}, "run_times": ["structure search with the learned potential PET-MAD and D3 (210 atoms): 352 s on 16 vCPUs (AMD EPYC).", "r²SCAN+rVV10 potentials and edges of a bulk crystal in our DFT code (6 atoms): 5 s on 16 vCPUs (AMD EPYC).", "HSE06 band edges of a bulk crystal in our DFT code (6 atoms): 9 s on 16 vCPUs (AMD EPYC).", "r²SCAN+rVV10 relaxation of a slab in our DFT code, 7 runs (90 to 210 atoms): 72 to 3,398 s each on 16 vCPUs (AMD EPYC).", "r²SCAN+rVV10 single point of a slab in our DFT code, 3 runs (210 atoms): 277 to 307 s each on 60 vCPUs (AMD EPYC).", "r²SCAN+rVV10 single point of a slab in our DFT code, 4 runs (90 to 120 atoms): 31 to 165 s each on 16 vCPUs (AMD EPYC)."]}